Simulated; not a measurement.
{"subject": "Segregation of S to the Σ9 (114)[1-10] symmetric tilt boundary of Rh (fcc)", "series": ["Guests at the Σ9 (114)[1-10] symmetric tilt boundary of Rh (fcc), in which the guest changes", "S at the grain boundaries of Rh (fcc), in which the boundary changes", "S at the Σ9 (114)[1-10] symmetric tilt boundary of fcc metals, in which the host changes"], "method": "Plane-wave PAW r²SCAN, at a cutoff of 450 eV, with no spin–orbit coupling, zero-point energy or entropy. The periodic cell has 216 sites and one guest for every 1.23 nm² of the boundary, 10.7 Å from its images. Its size is fixed, and its second boundary, whose atoms are held, is 12.3 Å away. The learned potential PET-MAD proposed forms at the boundary from 64 starts. r²SCAN relaxed 6 of those forms, mostly the likeliest to be lowest. The perfect crystal, in a cell of 108 sites, was searched likewise. The starts had the guest both on sites and in holes, and an atom that it replaces goes to the perfect crystal. A guest beside a vacancy wasn't tried, and a large one may lie lower there. Relaxations ran to 0.015 eV/Å, looser than the program's default, on 4 k-points with a Gaussian smearing of 0.25 eV. Each energy is a single point on 20 k-points, at a smearing of 0.15 eV, with a search for lower electronic states, extrapolated to no smearing. In those the program solves a few k-points and interpolates to the rest, which isn't its default, and the search's trials take a coarser mesh. The other cells' meshes are about as dense. The other methods are such single points on r²SCAN's lowest structures, scaled to their own volume of Rh: PBEsol (360 eV, lengths × 0.9943) and RPBE (360 eV, lengths × 1.0142). Neighbours are an element's atoms up to 1.25 times as far as its nearest. A segregation energy is a form's energy less that of the guest's lowest form in the perfect crystal, so a negative one means that the boundary binds it. Whether the guest would dissolve or precipitate isn't tested.", "known_errors": "In our tests on 14 cases in metals, twice the area moved the lowest segregation energy by 0.04 eV on average (6% of the mean size, and at most 0.20 eV), and the change in the work of separation by 0.05 eV on average (5% of the mean size, and at most 0.39 eV). Harder searches on other potentials found a form over 0.05 eV lower, in the bulk or at the boundary, in none of 40 random cases, and on the faces in 1 of 40.", "lab_check": "This sort missed its lab check, of segregation energies in metals. Differences between guests' enthalpies in one metal were off by 0.43 eV, or 139% of their measured size. The median of three of our higher-energy boundaries stood for a polycrystal. Ours is the lowest site's energy at 0 K, while a measurement is made hot, and averages over many sites.", "clean_boundary": {"method": "r²SCAN", "crystal": "fcc", "sigma": 9, "disorientation_deg": 38.94, "energy_J_m2": 1.258, "excess_volume_A": 0.16, "work_of_separation_J_m2": 4.35, "roomiest_hole_radius_A": 2.01, "roomiest_hole_radius_in_the_bulk_A": 1.9, "repeat_in_coincidence_cells": 1, "found_by": "A search of 1,774 trials on interatomic potentials, ranked by the learned PET-MAD, varied the grains' slide, the boundary's number of atoms and its repeat, at the crystal's composition. r²SCAN relaxed the lowest candidates, and this is the lowest of those that ended soundly, or the simplest that ties with it. Another form lies within 3% of its energy."}, "in_the_perfect_crystal": [{"form": "in place of Rh", "r²SCAN": {"site_without_the_guest": {"neighbours": "12 Rh at a mean 2.69 Å", "Voronoi_volume_A3": 13.7}, "guest_off_that_site_A": 0.58, "guest_to_neighbours_A": {"Rh": [2.33, 2.33, 2.34, 2.34, 2.76, 2.76, 2.77, 2.77]}, "guest_Voronoi_volume_A3": 13.6, "largest_move_of_the_host_A": 0.03, "guest_Bader_charge_e": -0.33}}, {"form": "interstitial", "r²SCAN": {"nearest_site_of_the_clean_cell_A": 1.9, "guest_to_neighbours_A": {"Rh": [2.13, 2.13, 2.13, 2.13, 2.13, 2.13]}, "guest_Voronoi_volume_A3": 9.7, "largest_move_of_the_host_A": 0.23, "guest_Bader_charge_e": -0.2, "above_the_lowest_eV": 0.86}}], "at_the_boundary": [{"form": "in place of Rh, 0.8 Å from the plane", "such_places_per_nm2": 6.53, "r²SCAN": {"site_without_the_guest": {"neighbours": "12 Rh at a mean 2.71 Å", "Voronoi_volume_A3": 14.0}, "guest_off_that_site_A": 0.86, "guest_to_neighbours_A": {"Rh": [2.26, 2.26, 2.41, 2.42, 2.42, 2.42]}, "guest_Voronoi_volume_A3": 13.4, "largest_move_of_the_host_A": 0.19, "guest_Bader_charge_e": -0.33, "segregation_energy_eV": -1.01}}, {"form": "interstitial, 1.0 Å from the plane", "such_places_per_nm2": 6.53, "r²SCAN": {"nearest_site_of_the_clean_cell_A": 1.83, "guest_to_neighbours_A": {"Rh": [2.15, 2.15, 2.2, 2.22, 2.27, 2.27]}, "guest_Voronoi_volume_A3": 11.1, "largest_move_of_the_host_A": 0.37, "guest_Bader_charge_e": -0.26, "segregation_energy_eV": -0.98}}, {"form": "interstitial, 2.6 Å from the plane", "such_places_per_nm2": 6.53, "r²SCAN": {"nearest_site_of_the_clean_cell_A": 1.8, "guest_to_neighbours_A": {"Rh": [2.14, 2.14, 2.19, 2.21, 2.21, 2.26]}, "guest_Voronoi_volume_A3": 10.7, "largest_move_of_the_host_A": 0.36, "guest_Bader_charge_e": -0.26, "segregation_energy_eV": -0.83}}, {"form": "interstitial, 1.9 Å from the plane", "such_places_per_nm2": 6.53, "r²SCAN": {"nearest_site_of_the_clean_cell_A": 1.75, "guest_to_neighbours_A": {"Rh": [2.12, 2.13, 2.18, 2.22, 2.24, 2.24]}, "guest_Voronoi_volume_A3": 10.8, "largest_move_of_the_host_A": 0.38, "guest_Bader_charge_e": -0.24, "segregation_energy_eV": -0.7}}, {"form": "in place of Rh, 0.7 Å from the plane", "such_places_per_nm2": 6.53, "r²SCAN": {"site_without_the_guest": {"neighbours": "11 Rh at a mean 2.67 Å", "Voronoi_volume_A3": 13.9}, "guest_to_neighbours_A": {"Rh": [2.38, 2.38, 2.44, 2.44, 2.51, 2.63, 2.82, 2.82, 2.93, 2.93]}, "guest_Voronoi_volume_A3": 13.4, "largest_move_of_the_host_A": 0.22, "guest_Bader_charge_e": -0.39, "segregation_energy_eV": -0.69}}, {"form": "interstitial, 3.6 Å from the plane", "such_places_per_nm2": 6.53, "r²SCAN": {"nearest_site_of_the_clean_cell_A": 1.42, "guest_to_neighbours_A": {"Rh": [2.08, 2.16, 2.16, 2.16, 2.16]}, "guest_Voronoi_volume_A3": 10.8, "largest_move_of_the_host_A": 0.66, "guest_Bader_charge_e": -0.21, "segregation_energy_eV": -0.49}}], "lowest_form": {"segregation_energy_eV": {"r²SCAN": -1.01, "PBEsol": -0.95, "RPBE": -0.87}, "agreement": "The methods agree on the sign. In r²SCAN, PBEsol and RPBE the boundary binds the guest. They span 0.14 eV, or 14% of the largest."}, "cohesion": {"method": "The cell is parted at the weakest cut that was found for the clean boundary (others may be as weak) by 13 Å of vacuum, with a dipole correction, and relaxed. The change in the work of separation is the guest's energy on the faces less that in its lowest form at the boundary (Rice and Wang's measure), so a positive one strengthens it and a negative one embrittles it. This is ideal brittle parting, with no plasticity, and it matters only as far as the guest gathers there. r²SCAN relaxed 5 of the potential's forms on the faces.", "lab_check": "This sort passed its lab check, of the sign of a guest's effect on cohesion in metals. Most of those measurements are loose, and the size of the change is unchecked.", "doubts": ["Some of these results are doubtful; see the notes after them."], "with_the_guest_in_its_lowest_form_on_or_just_under_either_face": {"form": "added, 0.9 Å beyond the outermost plane of a face", "r²SCAN": {"guest_to_neighbours_A": {"Rh": [2.34, 2.34, 2.34, 2.34]}, "largest_move_of_the_host_A": 0.06, "guest_Bader_charge_e": -0.4, "change_in_work_function_eV": 0.09, "segregation_energy_eV": -4.07}, "change_in_work_of_separation_eV_per_guest": {"r²SCAN": -3.06, "PBEsol": -3.1, "RPBE": -2.9}, "at_this_coverage": {"r²SCAN": {"J_m2": -0.4, "percent_of_the_clean_work": -9.2}}, "agreement": "The methods agree on the sign. In r²SCAN, PBEsol and RPBE it lowers the work of separation of the boundary. They span 0.20 eV, or 6% of the largest."}, "with_the_guest_left_where_that_cut_finds_it": {"form": "0.5 Å beyond the outermost plane of a face, with one Rh site left empty on the other face", "r²SCAN": {"site_without_the_guest": {"neighbours": "9 Rh at a mean 2.72 Å"}, "guest_to_neighbours_A": {"Rh": [2.34, 2.34, 2.34, 2.34]}, "largest_move_of_the_host_A": 0.14, "guest_Bader_charge_e": -0.39, "change_in_work_function_eV": 0.04, "segregation_energy_eV": -2.9}, "change_in_work_of_separation_eV_per_guest": {"r²SCAN": -1.89, "PBEsol": -1.8, "RPBE": -1.83}, "at_this_coverage": {"r²SCAN": {"J_m2": -0.25, "percent_of_the_clean_work": -5.7}}, "agreement": "The methods agree on the sign. In r²SCAN, PBEsol and RPBE it lowers the work of this parting, which isn't the easiest. They span 0.09 eV, or 5% of the largest."}, "notes_on_the_results": {"doubts": ["In r²SCAN, on the faces, the cell without the guest is magnetic, which may be an artefact.", "So its faces are metastable, and the value of a guest that disturbs them is unsure by up to about 0.5 eV."]}}, "structure": {"about": "The lowest form at the boundary, relaxed in r²SCAN, in Å, from the guest outwards. The boundary is normal to z.", "cell": [[10.75, 0.0, 0.0], [5.375, 11.402, 0.0], [0.0, 0.0, 24.504]], "atoms": "S 0.00 0.00 0.00; Rh -1.39 -0.91 -1.54; Rh 1.39 -0.91 -1.54; Rh 1.33 -1.50 1.35; Rh -1.33 -1.50 1.35; Rh -1.33 1.83 -0.85; Rh 1.32 1.83 -0.85; Rh 2.79 0.57 0.81; Rh -2.79 0.57 0.81; Rh 0.00 -3.11 -0.26; Rh 0.00 1.04 -3.09; Rh -1.33 0.48 3.02; Rh 1.33 0.48 3.02; Rh -1.34 2.80 1.93; Rh 1.34 2.80 1.93; Rh 0.00 4.00 0.12; Rh 2.70 -3.05 -0.27; Rh -2.70 -3.05 -0.27; Rh 0.00 -1.46 -3.90; Rh -2.70 1.02 -3.08; Rh 2.70 1.02 -3.08; Rh 0.00 3.61 -2.39; Rh -4.03 -0.83 -1.43; Rh 4.03 -0.83 -1.43; Rh 0.00 -3.69 2.47; Rh 1.35 -3.36 -2.60; Rh -1.35 -3.36 -2.60; Rh -4.02 1.91 -0.98; Rh 4.02 1.91 -0.98; Rh 4.03 -1.63 1.43; Rh -4.03 -1.63 1.43; Rh 1.34 -1.98 3.93; Rh -1.34 -1.98 3.93; Rh -2.69 4.00 0.11; Rh 2.69 4.00 0.11; Rh 0.00 2.44 4.18; Rh -2.69 -1.45 -3.90; Rh 2.69 -1.45 -3.90; Rh -4.03 0.44 3.06; Rh 4.03 0.44 3.06; Rh 2.67 3.61 -2.41; Rh -2.67 3.61 -2.41; Rh 2.68 -3.70 2.48; Rh -2.68 -3.70 2.48; Rh 0.00 -0.11 5.22; Rh -4.03 2.76 1.91; Rh 4.03 2.76 1.91; Rh 5.37 0.53 0.76; Rh 1.34 -5.26 0.87; Rh -1.34 -5.26 0.87; Rh -1.34 0.44 -5.35; Rh 1.34 0.44 -5.35; Rh -2.68 2.44 4.19; Rh 2.68 2.44 4.19; Rh 0.00 -5.36 -1.46; Rh 1.34 2.91 -4.55; Rh -1.34 2.91 -4.55; Rh 0.00 4.94 3.04; Rh -4.03 -3.33 -2.58; Rh 2.68 -0.12 5.24; Rh -2.69 -0.12 5.24; Rh 4.03 -2.01 3.97; Rh -4.03 -2.01 3.97; Rh -2.69 -5.34 -1.45; Rh 2.69 -5.34 -1.45; Rh -5.38 -3.03 -0.28; Rh 0.00 -3.96 -4.85; Rh 5.38 1.02 -3.07; Rh -2.70 4.96 3.06; Rh 2.70 4.96 3.06; Rh -1.34 -2.04 -6.15; Rh 1.34 -2.04 -6.15; Rh -1.34 -4.60 4.60; Rh 1.34 -4.60 4.60; Rh 0.00 -2.72 6.08; Rh -4.03 -5.25 0.87; Rh 5.37 4.00 0.11; Rh 4.03 0.44 -5.35; Rh -4.03 0.44 -5.35; Rh 4.03 2.91 -4.55; Rh 1.34 5.52 -3.65; Rh -1.34 5.52 -3.65; Rh -5.37 -1.44 -3.87; Rh 2.69 -3.95 -4.84; Rh -2.69 -3.95 -4.84; Rh -1.34 1.82 6.43; Rh 1.34 1.82 6.43; Rh 5.37 3.62 -2.43; Rh -5.38 -3.72 2.49; Rh 1.35 4.34 5.45; Rh -1.35 4.34 5.45; Rh 2.68 -2.73 6.09; Rh -2.68 -2.73 6.09; Rh 0.00 2.33 -6.83; Rh 5.37 2.44 4.19; Rh -5.38 -0.12 5.24; Rh 1.34 -0.84 7.41; Rh -1.34 -0.84 7.41; Rh 0.00 4.82 -5.84; Rh 0.00 -0.13 -7.63; Rh -4.04 -2.03 -6.16; Rh 4.04 -2.03 -6.16; Rh -4.03 -4.61 4.61; Rh 2.69 2.32 -6.83; Rh -2.69 2.32 -6.83; Rh -5.37 -5.33 -1.44; Rh 4.02 5.51 -3.65; Rh 4.03 1.82 6.43; Rh -4.03 1.82 6.43; Rh 5.38 4.94 3.03; Rh -6.72 -3.33 -2.58; Rh 2.69 4.82 -5.84; Rh -2.69 4.82 -5.84; Rh 4.03 4.34 5.45; Rh 2.69 -0.13 -7.63; Rh -2.69 -0.14 -7.63; Rh -5.38 -3.94 -4.84; Rh 4.02 -0.84 7.40; Rh -4.02 -0.84 7.40; Rh -1.35 -4.63 -7.03; Rh 1.34 -4.64 -7.03; Rh 0.00 3.73 7.72; Rh -6.72 -5.25 0.87; Rh -5.38 -2.73 6.10; Rh 6.72 2.91 -4.55; Rh 0.00 -5.19 6.90; Rh 0.00 1.10 8.60; Rh 0.00 -2.73 -8.28; Rh -2.69 3.73 7.71; Rh 2.69 3.73 7.72; Rh 5.37 2.33 -6.82; Rh 2.69 -5.20 6.90; Rh -2.69 -5.20 6.90; Rh 2.69 1.10 8.60; Rh -2.69 1.10 8.60; Rh -1.34 -3.34 8.37; Rh 1.34 -3.34 8.37; Rh 2.69 -2.74 -8.28; Rh -2.69 -2.74 -8.28; Rh 1.34 4.23 -8.10; Rh -1.34 4.23 -8.10; Rh 5.37 4.82 -5.84; Rh -5.38 -0.13 -7.63; Rh -4.03 -4.64 -7.03; Rh -6.72 -4.61 4.61; Rh 6.73 5.51 -3.65; Rh -1.34 1.73 -9.25; Rh 1.34 1.73 -9.25; Rh 6.71 4.34 5.45; Rh 0.00 -1.45 9.66; Rh -4.03 -3.34 8.37; Rh -1.34 -1.01 -9.75; Rh 1.34 -1.01 -9.75; Rh 4.03 4.23 -8.10; Rh 5.37 3.73 7.72; Rh 2.69 -1.45 9.66; Rh -2.69 -1.45 9.66; Rh -5.38 -5.20 6.90; Rh 5.37 1.09 8.60; Rh -4.03 1.73 -9.24; Rh 4.03 1.73 -9.24; Rh -5.37 -2.74 -8.28; Rh 1.34 2.99 9.84; Rh -1.35 2.99 9.84; Rh 0.00 -5.17 -9.23; Rh 4.03 -1.01 -9.75; Rh -4.03 -1.01 -9.75; Rh -6.72 -4.64 -7.03; Rh 1.34 5.61 9.19; Rh -1.35 5.61 9.19; Rh 1.34 0.55 10.80; Rh -1.34 0.55 10.80; Rh 2.69 -5.17 -9.24; Rh -2.69 -5.17 -9.23; Rh 4.03 2.99 9.84; Rh 0.00 3.95 -10.39; Rh -5.38 -1.45 9.65; Rh -6.72 -3.34 8.37; Rh 0.00 -3.10 -10.82; Rh 6.72 4.23 -8.10; Rh 0.00 0.46 -11.41; Rh 2.69 3.95 -10.39; Rh -2.69 3.95 -10.39; Rh 4.03 5.61 9.19; Rh 0.00 -3.95 10.81; Rh 4.03 0.55 10.79; Rh -4.03 0.55 10.79; Rh 2.69 -3.10 -10.82; Rh -2.69 -3.10 -10.82; Rh 2.69 0.46 -11.41; Rh -2.69 0.46 -11.41; Rh -2.69 -3.95 10.80; Rh 2.69 -3.95 10.81; Rh -5.38 -5.17 -9.24; Rh -1.34 -1.75 11.95; Rh 1.34 -1.75 11.95; Rh 0.00 4.69 11.30; Rh 6.72 2.99 9.84; Rh 5.37 3.95 -10.39; Rh -5.37 -3.10 -10.82; Rh -1.34 2.60 -12.13; Rh 1.34 2.60 -12.13; Rh 2.69 4.69 11.30; Rh -2.69 4.69 11.30; Rh 5.37 0.46 -11.41; Rh 6.72 5.61 9.19; Rh -5.38 -3.95 10.80; Rh 4.03 -1.75 11.95; Rh -4.03 -1.75 11.95; Rh 1.34 -5.24 -11.54; Rh -1.34 -5.24 -11.54; Rh 4.03 2.60 -12.13; Rh -4.03 2.60 -12.13; Rh -4.03 -5.24 -11.54; Rh 5.37 4.69 11.30; Rh -6.72 -5.24 -11.54"}, "run_times": ["relaxations with the learned potential PET-MAD, which propose the guest's sites, 3 runs (108 to 216 atoms): 82 to 815 s each on 16 vCPUs (AMD EPYC).", "r²SCAN relaxation, 4 runs (108 to 109 atoms): 100 to 264 s each on 8 vCPUs (AMD EPYC).", "r²SCAN single point, with a search for lower electronic states, in the DFT code, 12 runs (108 to 217 atoms): 33 to 312 s each on one H200.", "r²SCAN single point, with a search for lower electronic states, in the DFT code (108 atoms): 38 s on one H100.", "PBEsol stresses of the perfect crystal, for its lattice, in the DFT code (1 atoms): 6 s on 16 vCPUs (AMD EPYC).", "PBEsol single point, with a search for lower electronic states, in the DFT code, 2 runs (108 atoms): 144 to 395 s each on 8 vCPUs (AMD EPYC).", "RPBE stresses of the perfect crystal, for its lattice, in the DFT code (1 atoms): 5 s on 16 vCPUs (AMD EPYC).", "RPBE single point, with a search for lower electronic states, in the DFT code, 2 runs (108 atoms): 247 to 441 s each on 8 vCPUs (AMD EPYC).", "r²SCAN relaxation, 9 runs (216 to 217 atoms): 346 to 571 s each on 16 vCPUs (AMD EPYC, Intel Xeon).", "r²SCAN single point, with a search for lower electronic states, in the DFT code (216 atoms): 1,462 s on 32 vCPUs (Intel Xeon).", "PBEsol single point, with a search for lower electronic states, in the DFT code, 5 runs (216 to 217 atoms): 38 to 53 s each on one H200.", "RPBE single point, with a search for lower electronic states, in the DFT code, 5 runs (216 to 217 atoms): 40 to 57 s each on one H200.", "r²SCAN relaxation, 7 runs (216 to 217 atoms): 49 to 104 s each on one H200."]}